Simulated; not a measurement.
{"series": "Adsorption of O2 on layered materials", "what_changes": "the material", "about": "These values are gathered from the members' own records, and the series may have further members that aren't given here. A pair of members is compared in the methods that have both. The methods disagree on it if two put it in opposite orders, each by more than any stated margin, and it's otherwise too close to tell if one is within that margin. Signs are counted likewise. A percentage is null where the mean size is within the margin. Agreement between methods doesn't show that they're right.", "quantities": [{"quantity": "adsorption energy, in eV", "methods_and_checks": ["Plane-wave PAW DFT, with one adsorbate in a periodic slab's cell. A learned potential proposed the poses, r²SCAN+rVV10 relaxed the best, and the other functionals took its lowest structure, which they relaxed again on metals and left as it was elsewhere, so another form may be lower in them. Each value is for the lowest structure found in which the adsorbate stays whole, counted from the clean slab and the free adsorbate, and is negative for binding. A member that reacted in every start, or in effect in its lowest structure, is missing. Reactions weren't searched for and no barrier was calculated, so a member with no remark on a lower product may be only metastable too. Members can also differ in their cell, as each one's coverage shows, and unlike surfaces in their slab's thickness and in how fully they're ended."], "members": [{"member": "a free sheet of graphene", "note": "0.8 per nm²; no bond to the surface; its class is unchecked against measurements", "r²SCAN+rVV10": -0.12, "rev-vdW-DF2": -0.11, "RPBE-D3": -0.1}, {"member": "graphite(0001)", "note": "0.8 per nm²; no bond to the surface; its class is unchecked against measurements", "r²SCAN+rVV10": -0.13, "rev-vdW-DF2": -0.12, "RPBE-D3": -0.1}, {"member": "a free monolayer of h-BN", "note": "0.7 per nm²; no bond to the surface; its class is unchecked against measurements", "r²SCAN+rVV10": -0.12, "rev-vdW-DF2": -0.1, "RPBE-D3": -0.09, "HSE06-D3": -0.09, "ωB97M-V": -0.11}, {"member": "a free monolayer of MoS₂", "note": "0.7 per nm²; no bond to the surface; its class is unchecked against measurements", "r²SCAN+rVV10": -0.11, "rev-vdW-DF2": -0.09, "RPBE-D3": -0.09, "HSE06-D3": -0.11, "ωB97M-V": -0.11}, {"member": "a free monolayer of MoSe₂", "note": "0.7 per nm²; no bond to the surface; the search also met a lower product of a reaction, at -1.24 eV in r²SCAN+rVV10; its class is unchecked against measurements", "r²SCAN+rVV10": -0.11, "rev-vdW-DF2": -0.09, "RPBE-D3": -0.09, "HSE06-D3": -0.11, "ωB97M-V": -0.11}, {"member": "a free monolayer of WS₂", "note": "0.7 per nm²; no bond to the surface; its class is unchecked against measurements", "r²SCAN+rVV10": -0.11, "rev-vdW-DF2": -0.09, "RPBE-D3": -0.1, "HSE06-D3": -0.12, "ωB97M-V": -0.11}, {"member": "a free monolayer of WSe₂", "note": "0.7 per nm²; no bond to the surface; its class is unchecked against measurements", "r²SCAN+rVV10": -0.11, "rev-vdW-DF2": -0.09, "RPBE-D3": -0.1, "HSE06-D3": -0.12, "ωB97M-V": -0.11}], "agreement": {"margin": 0.05, "all methods": {"on_each_member's_sign": {"agree": 7, "disagree": 0}, "on_each_pair's_order": {"agree": 0, "disagree": 0, "too_close_to_tell": 21}}, "rev-vdW-DF2 against r²SCAN+rVV10": {"on_each_member's_sign": {"agree": 7, "disagree": 0}, "on_each_pair's_order": {"agree": 0, "disagree": 0, "too_close_to_tell": 21}, "mean_difference": 0.0171, "mean_absolute_difference_as_percent_of_the_mean_size": 14.8, "mean_absolute_difference_in_changes_between_members_as_percent_of_their_mean_size": null}, "RPBE-D3 against r²SCAN+rVV10": {"on_each_member's_sign": {"agree": 7, "disagree": 0}, "on_each_pair's_order": {"agree": 0, "disagree": 0, "too_close_to_tell": 21}, "mean_difference": 0.02, "mean_absolute_difference_as_percent_of_the_mean_size": 17.3, "mean_absolute_difference_in_changes_between_members_as_percent_of_their_mean_size": null}, "HSE06-D3 against r²SCAN+rVV10": {"on_each_member's_sign": {"agree": 5, "disagree": 0}, "on_each_pair's_order": {"agree": 0, "disagree": 0, "too_close_to_tell": 10}, "mean_difference": 0.002, "mean_absolute_difference_as_percent_of_the_mean_size": 8.9, "mean_absolute_difference_in_changes_between_members_as_percent_of_their_mean_size": null}, "ωB97M-V against r²SCAN+rVV10": {"on_each_member's_sign": {"agree": 5, "disagree": 0}, "on_each_pair's_order": {"agree": 0, "disagree": 0, "too_close_to_tell": 10}, "mean_difference": 0.002, "mean_absolute_difference_as_percent_of_the_mean_size": 1.8, "mean_absolute_difference_in_changes_between_members_as_percent_of_their_mean_size": null}}}]}